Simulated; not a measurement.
{"what": "One Kr atom of 25 eV hits bare Si(100), with buckled dimers (p(2×2)), along the normal, as an ion from a plasma would", "aimed_at": "point 1 of an evenly scattered sequence", "series": "Other records change one of the energy, the projectile, the angle, the aim and the surface.", "method": "Born–Oppenheimer dynamics on r²SCAN forces from plane-wave PAW DFT in VASP, at a cutoff of 400 eV, with the PAW files Si_GW, H_GW and Kr_GW, the Γ point, Gaussian smearing of 0.08 eV and no dipole correction. Our script moved the atoms by velocity Verlet, with a varying time step. The slab was relaxed in r²SCAN, to forces of 0.04 eV/Å, and starts at rest, with no thermal or zero-point motion. The Kr arrives as a neutral atom with 25 eV far from the surface, and stands for an ion that has been neutralised on its way in. The atoms at the slab's back are on weak springs, with friction and a mass of at least 16 daltons, so that they take up the shock as a deep solid would. Atoms over 6.1 Å to the side of the first contact have a weaker friction, which takes up what would have spread sideways, unless the projectile has touched them or they're off their sites. Spin-polarised states are tried as atoms come loose. They're also tried every 70 steps while a bond is broken. If a trial's state is lower, and the atom or group that gains the moment is loose, that gets the difference back as motion, having been pulled back by too high a state. Otherwise the difference is lost. Whatever comes clear of the slab is taken out of the cell, and its energy is corrected for the rest of its way by calculating it and the slab apart. The run ends 60 fs after the last atom had 1 eV or was on its way out, or at a limit of time or steps. It goes on for up to 510 fs after the hardest collision while a halogen, or a projectile heavier than He, is driven in and most of the energy is potential, since it may then rebound. If a bond has changed, an atom other than H is over 2 Å from its place, or the slab has gained or lost an atom, it's then relaxed with its back held, which is a sudden quench.", "surface": "The slab was cut from the bulk crystal, with 7 atomic layers and an H-capped back. The lowest 2 layers and their H are held. The p(2×2) buckling stands in for the real face's closely related c(4×2). For this impact it was repeated sideways, to 2 times the area and thickened by 2.7 Å of its crystal. The cell is Si₁₄₄H₃₂, over 236 Å², and 11.9 Å thick. Here only 64 atoms count as its back, and the rest are free.", "known_errors": "This is one trajectory, and no yield or mean. The first collision changes smoothly with the aim and the energy, but what leaves and what damage stays can change wholly with a shift of a few tenths of an Å, as a real surface's vibrations would bring. The surface is undamaged, where one under a plasma is soon disordered. The electrons stay in their ground state, so an ion's neutralisation energy and any heating of the electrons are left out. Along the part of its path that lies no more than 1 Å outside the slab, Lindhard and Scharff's formula puts the projectile's loss to them at 1.2 eV (5% of its energy), which is only a rough guide for so slow an atom. The usual cells' sizes and frictions were tested with the learned potential NEP89 and a ZBL repulsion, on 780 impacts of Ar at 25 to 75 eV on 13 surfaces, against cells of about 800 to 1,500 atoms, which for the amorphous ones were wider but no deeper. The projectile's fate was the same in 97%, and the energy that it kept differed by a mean 0.4% of the impact's. Where either cell lost an atom off its top, both lost as many in about 70%. The counts of broken bonds differed by 28% of their mean. This sort of impact hasn't been checked against measurements.", "depths": "Depths count down from the host's top, which is the highest atom of its own elements in the slab at rest, outside any loose molecule, and are negative above that. Bonds are judged by distance.", "first_atoms_near_the_line_of_flight_in_r²SCAN": [{"atom": "Si", "depth_Å": 0.0, "off_the_line_by_Å": 1.79, "bonded_to": "3 Si", "its_shortest_bond_Å": 2.32}, {"atom": "Si", "depth_Å": 1.43, "off_the_line_by_Å": 0.84, "bonded_to": "4 Si", "its_shortest_bond_Å": 2.33}, {"atom": "Si", "depth_Å": 2.67, "off_the_line_by_Å": 1.49, "bonded_to": "4 Si", "its_shortest_bond_Å": 2.38}, {"atom": "Si", "depth_Å": 4.08, "off_the_line_by_Å": 1.92, "bonded_to": "4 Si", "its_shortest_bond_Å": 2.37}], "outcome_in_r²SCAN": "The Kr is reflected, and keeps 3.45 eV (13.8% of its energy). Nothing else leaves within 483 fs. Once relaxed, atoms of the slab that have moved by over 1 Å: 4 Si (the deepest began 3.0 Å beneath the host's top), of which 1 took a like atom's place. The furthest move is 2.02 Å. Bonds between its remaining atoms that are broken: 5 Si–Si. New ones: 9 Si–Si (2.31 to 2.56 Å).", "the_trajectory_in_r²SCAN": {"fs": 483, "steps": 173, "the_projectile's_greatest_depth_Å": 1.96, "its_closest_approaches_Å": {"Si": 2.0}, "what_came_clear": [{"what": "Kr", "through": "the top", "clear_after_fs": 423, "kinetic_energy_far_away_eV": 3.45, "degrees_from_the_normal": 16, "turned_by_degrees": 164, "cost_of_the_rest_of_its_way_when_taken_out_eV": 0.06}], "greatest_kinetic_energy_of_one_of_the_slab's_atoms_eV": {"Si": {"in_the_trajectory": 2.81, "from_a_head-on_collision_of_two_free_atoms": 18.8}}, "where_the_energy_is_at_the_end_eV": {"the_motion_of_all_that_left": 3.45, "the_motion_of_all_that_stayed": 6.18, "potential_energy": 8.29, "taken_up_by_friction": 7.13, "lost_by_the_total's_error": -0.04}, "some_steps": {"columns": ["fs", "the projectile's depth, Å", "its kinetic energy, eV", "its nearest atom, Å", "the slab's kinetic energy, eV", "the potential energy, eV"], "rows": [[1.3, -3.45, 25.0, "Si 3.89", 0.0, 0.0], [9.8, -2.8, 24.9, "Si 3.33", 0.0, 0.11], [18.5, -2.15, 24.42, "Si 2.82", 0.02, 0.58], [27.2, -1.51, 23.05, "Si 2.42", 0.16, 1.82], [36.3, -0.86, 20.15, "Si 2.22", 0.81, 4.07], [46.3, -0.23, 15.7, "Si 2.07", 2.55, 6.79], [50.7, 0.02, 13.67, "Si 2.00", 3.74, 7.63], [57.9, 0.38, 10.9, "Si 2.05", 5.74, 8.39], [125.9, 1.7, 0.53, "Si 2.57", 8.67, 15.72], [251.9, 1.73, 0.74, "Si 3.03", 7.22, 14.78], [347.9, 0.01, 3.05, "Si 3.24", 6.07, 11.75], [419.9, -1.93, 3.52, "Si 4.24", 6.31, 9.48], [461.9, null, null, null, 6.72, 8.17]]}}, "the_hardest_collision": {"about": "The step with the greatest force on the projectile, before anything had left. Its potential energy counts from the slab at rest and the projectile far away, and is a single point in each method on r²SCAN's structures. ", "fs": 50.7, "depth_Å": 0.02, "nearest_atom": "Si", "distance_Å": 2.0, "r²SCAN_force_eV_per_Å": 12.8, "the_projectile's_kinetic_energy_eV": 13.67, "potential_energy_eV": {"r²SCAN": 7.63, "r²SCAN+rVV10": 7.43, "PBEsol": 6.82, "RPBE": 8.08}, "the_methods'_spread": "1.26 eV, which is 5% of the impact's energy"}, "afterwards": {"about": "The slab was relaxed in r²SCAN to forces of 0.06 eV/Å, which can leave a few tenths of an eV of strain. The lasting energy is that of this slab, and of each atom or group that was taken out, relaxed and at rest, over the untouched slab's and the free projectile's. The other methods' are single points on r²SCAN's structures. One k-point couples the damage to its periodic images, so each method's value includes +0.74 eV, by which a shifted 2×2 mesh changes r²SCAN's on the same structures.", "lasting_energy_eV (negative is downhill)": {"r²SCAN": 2.16, "r²SCAN+rVV10": 2.09, "PBEsol": 1.49, "RPBE": 2.04}, "methods_on_its_sign": "they agree", "starting_places_with_no_like_atom_within_1_Å": "3 Si", "the_furthest_moves_of_over_1_Å": ["Si from -1.32 2.18 -2.98 to -2.62 3.45 -2.10", "Si from -2.53 3.54 -1.45 to -3.33 4.04 0.28", "Si from 0.69 2.89 -0.71 to 0.16 2.87 -1.74", "Si from 5.31 -4.60 -1.43 to 5.83 -5.26 -0.74"]}, "starting_structure": {"about": "36 atoms at and beneath the first contact, relaxed in r²SCAN. All places are in Cartesian Å, with x and y from the aim, and z from the host's top. The line of flight crosses x = y = 0 at z = 1.99.", "cell": [[10.872, 10.872, 0.0], [-10.872, 10.872, 0.0], [0.0, 0.0, 25.9]], "r²SCAN_gap_on_these_k-points_eV": 0.43, "atoms": ["Si -1.78 -0.08 0.00", "Si 3.65 5.36 0.00", "Si -0.88 4.45 -0.01", "Si 4.55 -0.98 -0.01", "Si -6.32 -0.98 -0.01", "Si -0.88 -6.42 -0.01", "Si -4.76 -2.54 -0.70", "Si 0.69 2.89 -0.71", "Si 2.09 -3.95 -0.71", "Si -3.34 1.48 -0.71", "Si -0.12 0.83 -1.43", "Si -2.70 -1.73 -1.43", "Si 2.74 3.70 -1.44", "Si 2.91 -1.90 -1.45", "Si -2.53 3.54 -1.45", "Si 0.04 -4.76 -1.45", "Si -5.40 0.67 -1.45", "Si 5.47 0.67 -1.45", "Si 0.04 6.11 -1.45", "Si -1.33 -3.25 -2.67", "Si 1.39 -0.53 -2.67", "Si 4.11 2.19 -2.68", "Si -1.32 2.18 -2.98", "Si -4.04 -0.53 -2.98", "Si 1.39 4.90 -2.98", "Si 4.11 -3.25 -2.98", "Si 0.05 -1.92 -4.08", "Si 2.73 0.85 -4.08", "Si -2.71 -4.59 -4.08", "Si -2.66 0.81 -4.31", "Si 0.01 3.57 -4.31", "Si -1.27 -0.59 -5.55", "Si 1.41 2.17 -5.55", "Si 1.37 -3.23 -5.55", "Si 4.05 -0.48 -5.55", "Si 0.05 0.81 -6.90"]}, "run_times": ["r²SCAN relaxation in VASP (176 atoms): 1,310 s on 32 vCPUs (Intel Xeon).", "single points of a free atom or molecule in VASP, in several spin states (r²SCAN) (1 atoms): 33 s on 16 vCPUs (AMD EPYC).", "a leg of a r²SCAN trajectory in VASP, 3 runs (177 atoms): 6,170 to 7,342 s each on 32 vCPUs (AMD EPYC, Intel Xeon).", "single points in VASP (r²SCAN, r²SCAN+rVV10, PBEsol, RPBE), 3 runs (176 to 177 atoms): 286 to 496 s each on 32 vCPUs (AMD EPYC).", "single points of a free atom or molecule in VASP, in several spin states (r²SCAN, r²SCAN+rVV10, PBEsol, RPBE) (1 atoms): 46 s on 16 vCPUs (AMD EPYC).", "r²SCAN relaxation in VASP, after an impact (176 atoms): 1,602 s on 32 vCPUs (AMD EPYC).", "single point in VASP (r²SCAN), 2 runs (176 atoms): 354 to 540 s each on 32 vCPUs (Intel Xeon).", "r²SCAN single point in VASP, with Bader's charges by critic2 (176 atoms): 283 s on 32 vCPUs (AMD EPYC)."]}